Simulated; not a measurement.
{"formula": "Nb6PtAg", "space_group": "Pm-3", "property": "Bader charges", "method": {"name": "r²SCAN, with Bader's analysis of the density", "program": "our DFT code", "known_error": "In our tests on over 100 crystals, our DFT code's and VASP's mean charges of an element differed by 0.01 e in the median, and by about 0.3 e at most, in perchlorates, where our DFT code's match a calculation with all the electrons."}, "notes": ["A Bader charge is not an oxidation state: in a salt it's usually smaller, and in an alloy it also counts how the atoms share the space.", "Our own script averages the atoms' charges, and gives any maximum of the density on a bond between two like atoms of a non-metal or metalloid to those atoms.", "Electrons between the atoms, as in an electride, count as an atom's unless the density has a maximum there.", "The values leave out spin–orbit coupling."], "values": {"mean_charges_e": {"Nb": 0.55, "Pt": -2.06, "Ag": -1.27}, "mean_basin_volumes_Å3": {"Nb": 16.2, "Pt": 23.2, "Ag": 19.9}}, "structure": {"cell": {"a": 5.196}, "sites": [["Nb", "6f", 0.2452, 0, 0.5], ["Pt", "1a", 0, 0, 0], ["Ag", "1b", 0.5, 0.5, 0.5]], "relaxed_in": "r²SCAN", "starting_structure": "a guess, made by putting other elements into another crystal's structure, and relaxing or resizing it with learned potentials"}, "ground_state": {"method": "r²SCAN", "program": "our DFT code", "energy_above_hull_meV_per_atom": 108, "magnetic_order": "none"}, "run_times": {"this_property": ["Our DFT code, r²SCAN single point with Bader charges (8 atoms, 686 k-points): 24 s on 4 vCPUs (Intel Xeon)."]}}